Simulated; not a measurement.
{"material": "P4₂/mnm ZnF₂(110) on Fm-3m CaF₂(110)", "family": "junctions of semiconductors and insulators", "design": {"substrate": "CaF2", "film": "ZnF2", "fit": 1}, "method": "One abrupt interface between two stoichiometric slabs in vacuum, at 0 K, with the film strained to the substrate. Indices are on the axes of each space group's standard setting. Each crystal was relaxed beforehand in r²SCAN+rVV10 in VASP. The learned potential PET-MAD ranked its faces and endings, and with D3 chose the arrangement, and but for magnetic metals and some other magnets set the film's thinning and inner displacements and each slab's far face, which DFT holds as they are. r²SCAN+rVV10 in our DFT code (PAW, 480 eV, dipole correction) relaxed up to 6 Å on each side of the interface, and the same atoms of each slab alone, for up to three pairs of endings. The values are those of the pair with the highest work of separation less the cost of its two cuts, which is the potential's less what the bare slabs gain in DFT. Band edges are those of the unstrained bulk crystals in HSE06, plus any spin–orbit shift from r²SCAN in VASP, lined up by the atoms' potentials in each slab's middle, and followed to the interface along any field there.", "check_against_measurements": {"summary": "The valence offsets were compared with published measurements on 103 pairs, whatever face was measured, and the conduction offsets on 40, many of them derived from measured gaps. They were 0.91 and 0.93 eV off (root mean square). Half of the valence offsets were within 0.38 eV, but 19 missed by over 1 eV, and the worst by 3.9 eV. Sorted afterwards, those with a face that is said to be made neutral by a partly filled plane, or with a warning of a field, did no better than predicting no change, and those with a gap of over 6 eV were about 1.2 eV off. The work and the dipole are unchecked. About a fifth of the library was added after this comparison: most of its magnets, ordered alloys and semimetals, every crystal of over 24 atoms, and those with Pr, Nd or a noble gas.", "properties": {"valence offset": {"bar": "missed, with a mean error in a change of 0.92 eV, against a bar of 0.35 and 1.76 for predicting no change", "least_change_taken_as_resolved": "0.95 eV"}, "conduction offset": {"bar": "missed, with a mean error in a change of 0.70 eV, against a bar of 0.35 and 1.42 for predicting no change", "least_change_taken_as_resolved": "0.95 eV"}}}, "known_limit": "Our DFT code often warns that a k-mesh, which is shifted off Γ, lacks the crystal's symmetry. For 107 bulk crystals with that warning, the HSE06 gaps were within 0.1 eV of VASP's. Its effect on the slabs is untested.", "warnings": ["Nothing tests how far the two crystals would react in time, or whether this interface could be grown. Other faces, endings or oxygen contents can give very different values."], "caution": "Some of these results are doubtful; see the notes after them.", "substrate": {"formula": "CaF2", "space_group": "Fm-3m", "lattice_lengths_A": [5.427, 5.427, 5.427], "face": "(110)", "cells_in_the_ending": 1, "outer_planes_before_relaxing": "CaF₂, CaF₂ at 1.9 Å", "on_the_relaxed_bare_face": "each element's outermost atom lies at a depth of 0.0 Å for F and 0.2 Å for Ca", "hse06_gap_eV": 9.49, "r2scan_rvv10_gap_without_spin_orbit_coupling_eV": 7.94, "spin_orbit_coupling_included": false, "bare_ionisation_energy_eV": 8.77, "bare_electron_affinity_eV": -0.72}, "film": {"formula": "ZnF2", "space_group": "P4_2/mnm", "lattice_lengths_A": [4.683, 4.683, 3.132], "face": "(110)", "cells_in_the_ending": 1, "outer_planes_before_relaxing": "F, Zn₂F₂ at 1.3 Å, F at 2.6 Å", "on_the_relaxed_bare_face": "each element's outermost atom lies at a depth of 0.0 Å for F and 1.1 Å for Zn", "note": "The lattice lengths are the unstrained crystal's, and the bare levels the strained film's.", "hse06_gap_eV": 6.15, "r2scan_rvv10_gap_without_spin_orbit_coupling_eV": 4.2, "spin_orbit_coupling_included": true, "bare_ionisation_energy_eV": 10.35, "bare_electron_affinity_eV": 4.19}, "fit": "3 cells of ZnF₂(110) on 3 of CaF₂(110), with [1-10] along [1-1-2], in 62.5 Å² and 198 atoms; the film is strained by +0.4% and +0.0% in the plane and +0.1% along its normal", "values": {"valence_offset_eV": 0.5, "conduction_offset_eV": -2.84, "work_of_separation_J_per_m2": 0.72, "shortest_distance_across_A": 1.92, "interface_dipole_eV": 2.08, "alignment": "straddling (type I), with the lower conduction edge in ZnF₂ and the higher valence edge in ZnF₂"}, "standard_errors": {}, "definitions": {"valence_offset_eV": "The film's valence edge less the substrate's.", "conduction_offset_eV": "The film's conduction edge less the substrate's.", "work_of_separation_J_per_m2": "The energy to part the interface into two relaxed slabs, with the film still strained.", "shortest_distance_across_A": "The shortest distance between an atom of the substrate and one of the film.", "interface_dipole_eV": "How far joining raises the film's levels against the substrate's, from where a common vacuum level puts them."}, "search": ["the learned potential PET-MAD, with D3's dispersion, relaxed 32 placings, and has a work of separation of 0.73 J/m² for this one", "CaF₂ ends, before relaxing and in one cell of its face, in CaF₂, CaF₂ at 1.9 Å", "ZnF₂ ends, before relaxing and in one cell of its face, in F, Zn₂F₂ at 1.3 Å, F at 2.6 Å"], "other_endings": [], "bonding": "shortest distance across 1.92 Å (Zn–F, the film's atom first); contacts within 1.17 times their covalent radii and 0.7 Å of both atoms' shortest: Zn–F 3.2 per nm² at 1.92–1.99 Å, F–Ca 4.8 per nm² at 2.29–2.52 Å", "structure": {"cell_A": [[3.837, 5.427, 0.0], [-7.675, 5.427, 0.0], [0.0, 0.0, 51.84]], "symbols": "Ca F F Ca F F Ca F F Ca F F Ca F F Ca F F Ca F F Ca F F Ca F F Ca F F Ca F F Ca F F Ca F F Ca F F Ca F F Ca F F Ca F F Ca F F Ca F F Ca F F Ca F F Ca F F Ca F F Ca F F Ca F F Ca F F Ca F F Ca F F Ca F F Ca F F F Zn Zn F F F F Zn Zn F F F F Zn Zn F F F F Zn Zn F F F F Zn Zn F F F F Zn Zn F F F F Zn Zn F F F F Zn Zn F F F F Zn Zn F F F F Zn Zn F F F F Zn Zn F F F F Zn Zn F F F F Zn Zn F F F F Zn Zn F F F F Zn Zn F F F F Zn Zn F F F F Zn Zn F F F F Zn Zn F F F", "substrate_atoms": 90, "positions_from_the_learned_potential_A": [[-1.92, 8.14, 7.0], [-3.83, 9.43, 6.82], [-3.83, 6.85, 6.81], [-3.84, 5.43, 8.67], [-1.92, 6.78, 8.77], [-5.75, 4.08, 8.77], [-1.92, 8.14, 10.69], [-3.84, 9.5, 10.66], [-3.84, 6.78, 10.66], [-3.84, 5.43, 12.59], [-1.92, 6.78, 12.59], [-5.76, 4.07, 12.59], [-1.92, 8.14, 14.5], [-3.84, 9.5, 14.5], [-3.84, 6.78, 14.5], [-3.84, 5.43, 16.42], [-1.92, 6.78, 16.42], [-5.76, 4.07, 16.42], [-1.92, 8.14, 18.34], [-3.84, 9.5, 18.34], [-3.84, 6.78, 18.34], [-3.88, 5.44, 20.27], [-1.87, 6.74, 20.24], [-1.9, 9.48, 20.21], [-1.85, 8.04, 22.1], [-3.55, 9.51, 22.26], [-3.84, 6.84, 22.09], [-3.8, 5.63, 24.14], [-1.88, 6.76, 23.89], [-5.69, 4.48, 25.06], [-5.75, 8.14, 7.0], [0.0, 4.0, 6.82], [0.0, 1.43, 6.81], [-7.67, 5.43, 8.67], [-5.75, 6.78, 8.77], [1.92, 4.08, 8.77], [-5.76, 8.14, 10.69], [0.0, 4.07, 10.66], [0.0, 1.35, 10.66], [0.0, 0.0, 12.59], [-5.76, 6.78, 12.59], [1.92, 4.07, 12.59], [-5.76, 8.14, 14.5], [0.0, 4.07, 14.5], [0.0, 1.36, 14.5], [-7.67, 5.43, 16.42], [-5.76, 6.78, 16.42], [1.92, 4.07, 16.42], [1.92, 2.71, 18.34], [0.0, 4.07, 18.34], [0.0, 1.36, 18.34], [0.01, 0.02, 20.31], [-5.8, 6.81, 20.28], [1.96, 4.08, 20.29], [1.93, 2.79, 22.21], [-0.1, 4.03, 22.12], [-0.14, 1.38, 22.24], [-7.54, 5.45, 24.07], [-5.75, 6.82, 23.93], [1.95, 4.63, 23.56], [-1.92, 2.71, 7.0], [-3.83, 4.0, 6.82], [0.0, 6.85, 6.81], [0.0, 5.43, 8.67], [1.92, 6.78, 8.77], [-1.92, 4.08, 8.77], [-1.92, 2.71, 10.69], [-3.84, 4.07, 10.66], [0.0, 6.78, 10.66], [0.0, 5.43, 12.59], [1.92, 6.78, 12.59], [-1.92, 4.07, 12.59], [-1.92, 2.71, 14.5], [-3.84, 4.07, 14.5], [0.0, 6.78, 14.5], [0.0, 5.43, 16.42], [1.92, 6.78, 16.42], [-1.92, 4.07, 16.42], [-1.92, 2.71, 18.34], [-3.84, 4.07, 18.34], [-0.0, 6.78, 18.34], [0.03, 5.41, 20.27], [-1.93, 1.37, 20.24], [-1.99, 4.08, 20.27], [-1.98, 2.77, 22.18], [-4.0, 4.14, 22.28], [0.14, 6.73, 22.27], [-0.15, 5.22, 24.12], [-1.17, 1.36, 25.24], [-2.08, 4.01, 24.07], [-5.84, 4.77, 45.03], [-3.92, 7.48, 43.66], [-7.12, 5.67, 43.89], [-5.91, 7.38, 43.87], [-4.49, 9.39, 43.87], [-5.84, 4.77, 42.46], [-3.92, 7.48, 41.7], [-5.84, 4.77, 40.47], [-5.2, 8.39, 40.39], [-4.04, 10.03, 40.42], [-6.36, 6.74, 40.42], [-3.93, 7.48, 39.12], [-5.85, 4.77, 38.42], [-3.93, 7.48, 37.11], [-7.13, 5.67, 37.11], [-5.96, 7.31, 37.11], [-4.45, 9.46, 37.11], [-5.85, 4.77, 35.81], [-3.93, 7.48, 35.11], [-5.85, 4.77, 33.8], [-5.21, 8.39, 33.8], [-4.04, 10.03, 33.8], [-6.37, 6.74, 33.8], [-3.93, 7.48, 32.49], [-5.85, 4.77, 31.79], [-3.93, 7.49, 30.44], [-7.1, 5.67, 30.45], [-5.95, 7.3, 30.5], [-4.42, 9.46, 30.51], [-5.83, 4.78, 29.09], [-3.96, 7.5, 28.41], [-5.85, 4.71, 27.04], [-5.26, 8.34, 26.92], [-4.06, 10.01, 26.81], [-6.4, 6.67, 27.02], [-3.88, 7.35, 25.84], [-0.72, 1.15, 45.03], [1.19, 3.86, 43.66], [-2.0, 2.05, 43.89], [-0.8, 3.77, 43.87], [0.62, 5.77, 43.87], [-0.73, 1.15, 42.46], [1.19, 3.86, 41.7], [-0.73, 1.15, 40.47], [-0.09, 4.77, 40.39], [1.07, 6.41, 40.42], [-1.25, 3.13, 40.42], [1.19, 3.86, 39.12], [-0.73, 1.15, 38.42], [1.19, 3.86, 37.11], [-2.01, 2.05, 37.11], [-0.84, 3.7, 37.11], [0.66, 5.84, 37.11], [-0.73, 1.15, 35.81], [1.19, 3.86, 35.11], [-0.73, 1.15, 33.8], [-0.09, 4.77, 33.8], [1.08, 6.41, 33.8], [-1.25, 3.12, 33.8], [1.19, 3.86, 32.49], [-0.73, 1.15, 31.79], [1.22, 3.86, 30.49], [-1.99, 2.04, 30.5], [-0.82, 3.68, 30.48], [0.67, 5.83, 30.46], [-0.71, 1.11, 29.15], [1.32, 3.79, 28.49], [-0.78, 1.17, 27.12], [-0.07, 4.74, 27.42], [1.02, 6.47, 27.37], [-1.3, 3.15, 27.35], [0.98, 3.92, 25.93], [-3.28, 2.96, 45.03], [-1.37, 5.67, 43.66], [-4.56, 3.86, 43.89], [-3.35, 5.57, 43.87], [-1.93, 7.58, 43.87], [-3.28, 2.96, 42.46], [-1.37, 5.67, 41.7], [-3.29, 2.96, 40.47], [-2.65, 6.58, 40.39], [-1.48, 8.22, 40.42], [-3.8, 4.93, 40.42], [-1.37, 5.67, 39.12], [-3.29, 2.96, 38.42], [-1.37, 5.67, 37.11], [-4.57, 3.86, 37.11], [-3.4, 5.5, 37.11], [-1.89, 7.65, 37.11], [-3.29, 2.96, 35.81], [-1.37, 5.67, 35.11], [-3.29, 2.96, 33.8], [-2.65, 6.58, 33.8], [-1.48, 8.22, 33.8], [-3.81, 4.93, 33.8], [-1.37, 5.67, 32.49], [-3.29, 2.96, 31.79], [-1.39, 5.66, 30.54], [-4.6, 3.88, 30.52], [-3.44, 5.53, 30.52], [-1.9, 7.65, 30.48], [-3.27, 3.03, 29.28], [-1.48, 5.66, 28.59], [-3.25, 2.98, 27.32], [-2.6, 6.62, 27.19], [-1.38, 8.22, 27.24], [-3.73, 4.87, 26.88], [-1.2, 5.7, 26.09]], "relaxed_positions_A": [[-1.92, 8.14, 7.0], [-3.83, 9.43, 6.82], [-3.83, 6.85, 6.81], [-3.84, 5.43, 8.67], [-1.92, 6.78, 8.77], [-5.75, 4.08, 8.77], [-1.92, 8.14, 10.69], [-3.84, 9.5, 10.66], [-3.84, 6.78, 10.66], [-3.84, 5.43, 12.59], [-1.92, 6.78, 12.59], [-5.76, 4.07, 12.59], [-1.92, 8.14, 14.5], [-3.84, 9.5, 14.5], [-3.84, 6.78, 14.5], [-3.84, 5.43, 16.42], [-1.92, 6.78, 16.42], [-5.76, 4.07, 16.42], [-1.92, 8.14, 18.34], [-3.84, 9.5, 18.34], [-3.84, 6.78, 18.34], [-3.88, 5.44, 20.26], [-1.87, 6.75, 20.24], [-1.91, 9.49, 20.2], [-1.86, 8.04, 22.09], [-3.56, 9.5, 22.25], [-3.84, 6.84, 22.09], [-3.8, 5.63, 24.12], [-1.88, 6.76, 23.88], [-5.69, 4.49, 25.06], [-5.75, 8.14, 7.0], [0.0, 4.0, 6.82], [0.0, 1.43, 6.81], [-7.67, 5.43, 8.67], [-5.75, 6.78, 8.77], [1.92, 4.08, 8.77], [-5.76, 8.14, 10.69], [0.0, 4.07, 10.66], [0.0, 1.35, 10.66], [0.0, 0.0, 12.59], [-5.76, 6.78, 12.59], [1.92, 4.07, 12.59], [-5.76, 8.14, 14.5], [0.0, 4.07, 14.5], [0.0, 1.36, 14.5], [-7.67, 5.43, 16.42], [-5.76, 6.78, 16.42], [1.92, 4.07, 16.42], [1.92, 2.71, 18.34], [0.0, 4.07, 18.34], [0.0, 1.36, 18.34], [0.01, 0.02, 20.29], [-5.8, 6.81, 20.28], [1.96, 4.09, 20.29], [1.93, 2.8, 22.2], [-0.1, 4.03, 22.12], [-0.14, 1.38, 22.23], [-7.54, 5.46, 24.06], [-5.75, 6.82, 23.92], [1.95, 4.63, 23.56], [-1.92, 2.71, 7.0], [-3.83, 4.0, 6.82], [0.0, 6.85, 6.81], [0.0, 5.43, 8.67], [1.92, 6.78, 8.77], [-1.92, 4.08, 8.77], [-1.92, 2.71, 10.69], [-3.84, 4.07, 10.66], [0.0, 6.78, 10.66], [0.0, 5.43, 12.59], [1.92, 6.78, 12.59], [-1.92, 4.07, 12.59], [-1.92, 2.71, 14.5], [-3.84, 4.07, 14.5], [0.0, 6.78, 14.5], [0.0, 5.43, 16.42], [1.92, 6.78, 16.42], [-1.92, 4.07, 16.42], [-1.92, 2.71, 18.34], [-3.84, 4.07, 18.34], [0.0, 6.78, 18.34], [0.03, 5.41, 20.26], [-1.93, 1.37, 20.23], [-1.99, 4.08, 20.27], [-1.98, 2.77, 22.16], [-4.01, 4.14, 22.27], [0.14, 6.73, 22.26], [-0.16, 5.22, 24.1], [-1.14, 1.36, 25.24], [-2.09, 4.01, 24.06], [-5.83, 4.77, 45.02], [-3.92, 7.48, 43.66], [-7.12, 5.67, 43.89], [-5.91, 7.38, 43.86], [-4.49, 9.39, 43.87], [-5.84, 4.77, 42.45], [-3.92, 7.48, 41.69], [-5.84, 4.76, 40.46], [-5.2, 8.38, 40.38], [-4.04, 10.02, 40.41], [-6.36, 6.74, 40.41], [-3.92, 7.48, 39.11], [-5.84, 4.76, 38.41], [-3.92, 7.48, 37.11], [-7.12, 5.67, 37.11], [-5.96, 7.31, 37.11], [-4.45, 9.45, 37.11], [-5.84, 4.77, 35.8], [-3.92, 7.48, 35.1], [-5.84, 4.76, 33.79], [-5.2, 8.38, 33.79], [-4.04, 10.02, 33.79], [-6.37, 6.74, 33.79], [-3.92, 7.48, 32.49], [-5.84, 4.76, 31.79], [-3.93, 7.48, 30.44], [-7.1, 5.67, 30.44], [-5.95, 7.3, 30.5], [-4.42, 9.45, 30.51], [-5.83, 4.77, 29.08], [-3.95, 7.5, 28.42], [-5.84, 4.71, 27.03], [-5.25, 8.34, 26.92], [-4.06, 10.0, 26.83], [-6.39, 6.67, 27.03], [-3.88, 7.34, 25.84], [-0.72, 1.15, 45.02], [1.2, 3.86, 43.66], [-2.0, 2.05, 43.89], [-0.79, 3.76, 43.86], [0.63, 5.77, 43.87], [-0.72, 1.15, 42.45], [1.2, 3.86, 41.69], [-0.72, 1.15, 40.46], [-0.08, 4.76, 40.38], [1.08, 6.4, 40.41], [-1.24, 3.12, 40.41], [1.19, 3.86, 39.11], [-0.72, 1.15, 38.41], [1.19, 3.86, 37.11], [-2.01, 2.05, 37.11], [-0.84, 3.69, 37.11], [0.67, 5.84, 37.11], [-0.72, 1.15, 35.8], [1.19, 3.86, 35.1], [-0.72, 1.15, 33.79], [-0.09, 4.76, 33.79], [1.08, 6.41, 33.79], [-1.25, 3.12, 33.79], [1.19, 3.86, 32.49], [-0.72, 1.15, 31.79], [1.22, 3.85, 30.49], [-1.98, 2.04, 30.49], [-0.81, 3.68, 30.48], [0.67, 5.83, 30.45], [-0.7, 1.11, 29.14], [1.31, 3.79, 28.49], [-0.77, 1.17, 27.12], [-0.07, 4.74, 27.42], [1.02, 6.47, 27.36], [-1.3, 3.15, 27.35], [0.99, 3.92, 25.93], [-3.28, 2.96, 45.02], [-1.36, 5.67, 43.66], [-4.56, 3.86, 43.89], [-3.35, 5.57, 43.86], [-1.93, 7.58, 43.87], [-3.28, 2.96, 42.45], [-1.36, 5.67, 41.69], [-3.28, 2.96, 40.46], [-2.64, 6.57, 40.38], [-1.48, 8.21, 40.41], [-3.8, 4.93, 40.41], [-1.36, 5.67, 39.11], [-3.28, 2.96, 38.41], [-1.36, 5.67, 37.11], [-4.56, 3.86, 37.11], [-3.4, 5.5, 37.11], [-1.89, 7.64, 37.11], [-3.28, 2.96, 35.8], [-1.36, 5.67, 35.1], [-3.28, 2.96, 33.79], [-2.64, 6.57, 33.79], [-1.48, 8.21, 33.79], [-3.81, 4.93, 33.79], [-1.36, 5.67, 32.49], [-3.28, 2.96, 31.79], [-1.38, 5.66, 30.53], [-4.59, 3.88, 30.51], [-3.43, 5.52, 30.52], [-1.9, 7.66, 30.48], [-3.27, 3.02, 29.27], [-1.47, 5.65, 28.58], [-3.25, 2.98, 27.32], [-2.6, 6.61, 27.18], [-1.39, 8.22, 27.23], [-3.73, 4.86, 26.88], [-1.21, 5.69, 26.08]], "largest_force_eV_per_A": 0.043}, "notes_on_the_results": {"warnings": ["The joined cell has rearranged, moving an atom of F in CaF₂ by 1.4 Å, and another search could end elsewhere.", "The crystals have begun to react or mix, and the values include that. These atoms have lost at least half of their shortest bonds to their own crystal, and are bonded to the other: 1 F of CaF₂ (from Ca to Zn)."]}, "run_times": ["structure search with the learned potential PET-MAD and D3 (198 atoms): 814 s on 16 vCPUs (AMD EPYC).", "r²SCAN+rVV10 potentials and edges of a bulk crystal in our DFT code, 2 runs (3 to 6 atoms): 5 to 9 s each on 16 vCPUs (AMD EPYC, Intel Xeon).", "HSE06 band edges of a bulk crystal in our DFT code, 2 runs (3 to 6 atoms): 5 to 7 s each on 16 vCPUs (AMD EPYC, Intel Xeon).", "r²SCAN+rVV10 relaxation of a slab in our DFT code, 3 runs (90 to 198 atoms): 60 to 514 s each on 16 vCPUs (AMD EPYC, Intel Xeon).", "r²SCAN+rVV10 single point of a slab in our DFT code, 3 runs (90 to 198 atoms): 33 to 258 s each on 16 vCPUs (AMD EPYC, Intel Xeon)."]}